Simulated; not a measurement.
{"property": "migration barrier, by several methods", "host": "AlAs", "host_structure": "zinc-blende", "defect": "interstitial Fe", "charge": 0, "unpaired_electrons": 2, "definition": "The highest point of the lowest path that was found on which the guest can travel without end in at least one direction, counted from the defect's lowest form (a form is a relaxed local minimum), at a fixed charge and spin. As for diffusion in equilibrium, the path needn't pass through that form, though a guest that starts there has to get out of it first. The guest may take a host atom's site while that atom stays beside it (within 3.3 Å for the lowest form, unless the path has a lower one, and about 4.7 Å on the way, or 0.3 Å more in the larger cell). It leaves out the energy to form the defect, and any trapping at others. That path is r²SCAN's, for travel in all three dimensions. A rough first look in r²SCAN tried the charges +3, +2, +1 and 0. This one was taken as the lowest of those over part of the gap. It needn't be the stable one at a given Fermi level.", "in_every_method": "The structures are r²SCAN's, in fixed supercells on the host's r²SCAN lattice, and the other methods' values are at those. A method shares the doubts of those that it builds on. There is no zero-point, thermal or spin–orbit term, and the two functionals have no added dispersion term. The number of unpaired electrons is held.", "check_against_measurements": "The measured barriers were of guests and vacancies, mostly in silicon, all under 2.1 eV, and none of a halogen. RPA+ and CCSD(T) came no nearer than r²SCAN. The search can miss a lower form or path, which no later method would mend, and a measured barrier can include trapping or be along a harder direction.", "methods": [{"method": "r²SCAN", "program": "dft", "how": "Plane-wave PAW DFT, on the host's r²SCAN lattice, with the supercell fixed and all atoms free. Forms were relaxed from many starts and joined by climbing-image elastic bands, in r²SCAN at 420 eV, in 64 sites with 2×2×2 k-points. The search then went on from its low forms and hops in 216 sites with one mean-value k-point. In all it took 108 relaxations and 45 bands in r²SCAN. r²SCAN's barrier is from single points on the deciding structures, at 520 eV with 2×2×2 k-points. Those runs were made earlier, and aren't among the times below.", "known_error": "It missed 20 measured barriers in covalent semiconductors by 0.11 eV on average (at worst 0.75 too low).", "barrier_eV": 0.7}, {"method": "HSE06", "program": "dft", "how": "r²SCAN's value, plus the change from r²SCAN to HSE06 in self-consistent single points, in 64 sites at 520 eV with 2×2×2 k-points.", "known_error": "It missed 20 measured barriers in covalent semiconductors by 0.14 eV on average (at worst 0.76 too low).", "barrier_eV": 0.65}, {"method": "RPA+ on r²SCAN's orbitals", "program": "dft", "how": "r²SCAN's value, plus the change from r²SCAN to exact exchange with random-phase correlation and a local short-range correction, evaluated once on r²SCAN's orbitals. That is for the whole cell of 64 sites at 500 eV, without the cores' correlation, at the one k-point (½, ½, 0).", "known_error": "It missed 19 measured barriers in covalent semiconductors by 0.11 eV on average (at worst 0.78 too low). Another k-point moved its change by up to 0.24 eV in a test with a small gap, and by 0.03 or less in four others.", "barrier_eV": 0.66, "each_run_with_its_scf": ["26.4 minutes on 32 vCPUs, with 24 GiB", "24.1 minutes on 32 vCPUs, with 23 GiB"]}, {"method": "RPA+ on HSE06's orbitals", "program": "dft", "how": "HSE06's value, plus the change from HSE06 to exact exchange with random-phase correlation and a local short-range correction, evaluated once on HSE06's orbitals. That is for the whole cell of 64 sites at 500 eV, without the cores' correlation, at the one k-point (½, ½, 0).", "known_error": "It missed 20 measured barriers in covalent semiconductors by 0.11 eV on average (at worst 0.77 too low). Other k-points moved its change by up to 0.05 eV in five hops in Si and Ge.", "barrier_eV": 0.64, "each_run_with_its_scf": ["34.8 minutes on 32 vCPUs, with 36 GiB", "31.9 minutes on 32 vCPUs, with 36 GiB"]}, {"method": "CCSD(T) embedded in RPA+", "program": "dft", "how": "The value in RPA+ on HSE06's orbitals, plus the change when coupled cluster with singles, doubles and perturbative triples replaces it for a region around the defect, in the same cell and at the same k-point. It keeps about 8 to 11 virtual natural orbitals for each occupied one, with an MP2 correction for more. The rest of the crystal stays in RPA+.", "known_error": "It missed 20 measured barriers in covalent semiconductors by 0.11 eV on average (at worst 0.73 too low). A larger region or more virtual orbitals moved it by up to 0.03 eV in five simple closed-shell hops.", "why_null": "It wasn't run, since a region of whole shells, with all the nearest neighbours of the atoms that change, would have over about 33 occupied orbitals, the limit that was set for these machines' memory.", "barrier_eV": null}], "structures": {"about": "r²SCAN's places in the smaller cell, in Å, of the atoms near the change, at the minimum and then at the saddle, where like atoms are paired by nearness. The saddle needn't lie beside the minimum, so the arrows needn't show a single hop, and an atom's periodic image may be nearer to the guest than the place that is shown.", "unit_cell_ang": [[5.678, 0.0, 0.0], [0.0, 5.678, 0.0], [0.0, 0.0, 5.678]], "supercell_ang": [[0.0, -11.356, 0.0], [-11.356, 0.0, 0.0], [0.0, 0.0, -11.356]], "atoms": ["Fe 0.00 0.00 0.00 → 0.49 -0.50 -0.50", "Al 1.44 -1.45 1.45 → 1.46 -1.46 1.52", "Al 1.44 1.45 -1.44 → 1.46 1.52 -1.46", "Al -1.45 -1.45 -1.44 → -1.53 -1.46 -1.46", "As -0.01 0.00 -2.84 → -0.01 0.00 -2.89", "As -0.01 -2.84 0.00 → -0.01 -2.89 0.00", "As 2.83 0.00 0.00 → 2.88 0.00 0.00", "Al -1.45 1.44 1.45 → -1.38 1.38 1.38", "As -0.01 2.84 0.00 → 0.00 2.87 0.00", "As -0.01 0.00 2.84 → 0.00 -0.01 2.87", "As -2.84 0.00 0.00 → -2.88 -0.01 -0.01"]}, "run_times": ["r²SCAN single point, in the DFT code, 2 runs (65 atoms): 56 to 88 s each on 16 vCPUs (AMD EPYC).", "HSE06 single point, in the DFT code, 2 runs (65 atoms): 366 to 389 s each on 16 vCPUs (AMD EPYC).", "HSE06 single point, in the DFT code (65 atoms): 328 s on 60 vCPUs (Intel Xeon).", "RPA+ single point on r²SCAN's orbitals, in the DFT code, 2 runs (65 atoms): 1,448 to 1,586 s each on 32 vCPUs (AMD EPYC).", "RPA+ single point on HSE06's orbitals, in the DFT code, 2 runs (65 atoms): 1,919 to 2,092 s each on 32 vCPUs (AMD EPYC)."]}